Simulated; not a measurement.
{"property": "how strain changes a point defect's energies", "host": "germanium", "formula": "Ge", "defect": "In on a site of Ge paired with N on a site of Ge", "symbol": "In_Ge–N_Ge", "method": "Plane-wave PAW DFT, in a supercell of 256 sites with one k-point away from Γ, Gaussian smearing of 0.01 eV and no symmetry, at 0 K and without vibrations, dispersion or spin–orbit coupling. Each charge starts from its own lowest site, structure and spin, which a search of many sites, rebonded shapes and random moves had found in r²SCAN and HSE06, without strain and with an older build. HSE06 relaxed the atoms to 0.005 eV/Å without strain, and to 0.01 at each strain of the series. DD-r²SCAN and r²SCAN each moved the atoms again, without strain. Each method has its own lattice and elastic constants, and its cutoff's middle is 510 eV in HSE06, 570 eV in DD-r²SCAN and 570 eV in r²SCAN. DD-r²SCAN is a dielectric-dependent global hybrid on r²SCAN, whose 5.8% of exact exchange is the inverse of r²SCAN's optical permittivity. Each relaxed cell was searched for lower electronic states, with an open shell's net spin held. A strained one starts from the unstrained structure and magnetic order, so another form may come lower under strain. Dipoles come from the stress less the perfect supercell's, averaged over the defect's own symmetry. Charged formation energies have Kumagai and Oba's correction, with r²SCAN's static permittivity and its slope in the strain. Their dipoles take the band edge's own slope, in place of the program's estimated offset.", "known_error": "Against measurements, and as a share of their mean size, HSE06 missed the volumes of 12 dopants in Si, Ge, GaAs and diamond by 20% on average, the pressure shifts of 16 levels in Si, Ge, GaAs and InP by 19%, and the traceless dipoles of 6 defects in Si and diamond by 26%, with every clear sign right. Most of those levels' shifts are largely the band's own. No other host was checked, and so no oxide or nitride.", "definitions": "Strain and stress are positive in tension. The conventional cell's a lies along x and its b in the plane of x and y, and tensors are listed as xx, yy, zz, yz, xz and xy. The elastic dipole is minus the formation energy's slope in the strain, with the atoms' chemical potentials fixed. The relaxation volume is that energy's slope in the pressure, where 1 Å³ is 6.24 meV/GPa. It's the crystal's change of volume at a fixed number of sites. An atom's listed neighbours are only its nearest, and may leave out bonds that are over about a tenth longer. A charged defect's values depend on where its electrons go, and have the Fermi level tied to the valence band's top unless they name the conduction band. Where a strain splits either edge, dipoles and slopes take its mean, while the series takes the highest valence state and the lowest conduction one. Germanium's gap and conduction edge are taken at L, as in the real crystal, though a method can put Γ lower. Under biaxial strain the crystal is a film on the named plane with a free face, and under uniaxial stress a bar along the named direction with free sides, both by linear elasticity. Slopes are for the printed orientation under each equivalent plane or direction. The series takes at each sign the one that lowers the energy most, as if the defect could turn. Each charge is oriented and turned by itself, so the difference of two charges' printed slopes needn't be a level's.", "notes": ["In this host relaxation volumes, and the slopes that follow from them, depend on the supercell's size. In r²SCAN a larger supercell changed 9 of 13 tested states' relaxation volumes in this host by 12 to 36%."], "host_crystal": {"space_group": "Fd-3m", "a_b_c_Å": {"HSE06": [5.686, 5.686, 5.686], "DD-r²SCAN": [5.667, 5.667, 5.667], "r²SCAN": [5.676, 5.676, 5.676]}, "volume_per_atom_Å3": {"HSE06": 22.98, "DD-r²SCAN": 22.75, "r²SCAN": 22.86}, "bulk_modulus_GPa": {"HSE06": 72, "DD-r²SCAN": 74, "r²SCAN": 72}, "elastic_constants_in_HSE06_GPa": {"C11": 128, "C12": 44, "C44": 68}, "band_gap_eV": {"HSE06": 0.74, "DD-r²SCAN": 0.67, "r²SCAN": 0.43}, "gap_under_pressure_meV_per_GPa": {"HSE06": 51.2, "DD-r²SCAN": 48.4, "r²SCAN": 46.5}, "dipole_to_add_per_unit_charge_for_the_conduction_band_in_HSE06_eV": [3.7, 3.7, 3.7, 0.0, 0.0, 0.0]}, "states": [{"charge": 0, "net_spin_μB": 0, "structure_in_HSE06": {"point_group_within_0.04_Å": "3m", "in_words": "One In has 1 N at 2.36 Å and 3 Ge at 2.62 Å, and lies 0.33 Å from a site of Ge, which in the perfect crystal has 4 neighbours at a mean 2.46 Å. One N has 3 Ge at 2.05 Å and 1 In at 2.36 Å, and lies 0.23 Å from a site of Ge, which in the perfect crystal has 4 neighbours at a mean 2.46 Å. The host's other largest moves are Ge by 0.34 Å, Ge by 0.34 Å and Ge by 0.34 Å.", "nearest_atoms_Å": ["In 0.68 0.68 0.68", "N -0.68 -0.68 -0.68", "Ge 0.62 -1.80 -1.80", "Ge -1.80 0.62 -1.80", "Ge -1.80 -1.80 0.62", "Ge -0.62 2.29 2.29", "Ge 2.29 -0.62 2.29", "Ge 2.29 2.29 -0.62"]}, "Bader_charges_and_volumes_in_HSE06": "In +0.68 e and 23.4 Å³; N -1.47 e and 15.6 Å³", "elastic_dipole_eV": {"HSE06": [-7.5, -7.5, -7.5, 0.5, 0.5, 0.5], "DD-r²SCAN": [-7.1, -7.1, -7.1, 0.4, 0.4, 0.4], "r²SCAN": [-6.8, -6.8, -6.8, 0.4, 0.4, 0.4]}, "relaxation_volume_Å3": {"HSE06": -16.6, "DD-r²SCAN": -15.4, "r²SCAN": -15.2}, "slopes_of_the_formation_energy": {"meV_per_%_of_biaxial_strain": {"(0 0 1), (0 1 0), (1 0 0)": {"HSE06": 97, "DD-r²SCAN": 92, "r²SCAN": 89}}, "meV_per_%_of_strain_under_uniaxial_stress": {"[1 1 0], [0 1 1], [1 0 1]": {"HSE06": 43, "DD-r²SCAN": 41, "r²SCAN": 40}, "[1 -1 0], [1 0 -1], [0 1 -1]": {"HSE06": 53, "DD-r²SCAN": 49, "r²SCAN": 47}}}}, {"charge": -1, "net_spin_μB": 1, "structure_in_HSE06": {"point_group_within_0.04_Å": "3m", "in_words": "One In has 1 N at 2.32 Å and 3 Ge at 2.62 Å, and lies 0.36 Å from a site of Ge, which in the perfect crystal has 4 neighbours at a mean 2.46 Å. One N has 3 Ge at 2.06 Å and 1 In at 2.32 Å, and lies 0.23 Å from a site of Ge, which in the perfect crystal has 4 neighbours at a mean 2.46 Å. The host's other largest moves are Ge by 0.33 Å, Ge by 0.33 Å and Ge by 0.33 Å.", "nearest_atoms_Å": ["In -0.67 -0.67 0.67", "N 0.67 0.67 -0.67", "Ge 1.79 -0.65 -1.79", "Ge -0.65 1.79 -1.79", "Ge 1.79 1.79 0.65", "Ge 0.60 -2.29 2.29", "Ge -2.29 0.60 2.29", "Ge -2.29 -2.29 -0.60"]}, "Bader_charges_and_volumes_in_HSE06": "In +0.69 e and 23.1 Å³; N -1.43 e and 15.4 Å³", "elastic_dipole_eV": {"HSE06": [-5.5, -5.5, -5.5, 0.6, 0.6, -0.6], "DD-r²SCAN": [-5.2, -5.2, -5.2, 0.7, 0.7, -0.7], "r²SCAN": [-4.9, -4.9, -4.9, 0.7, 0.7, -0.7]}, "relaxation_volume_Å3": {"HSE06": -12.1, "DD-r²SCAN": -11.2, "r²SCAN": -11.0}, "relaxation_volume_with_the_Fermi_level_at_the_conduction_band_Å3": {"HSE06": -20.3, "DD-r²SCAN": -19.0, "r²SCAN": -18.5}, "slopes_of_the_formation_energy": {"meV_per_%_of_biaxial_strain": {"(0 0 1), (0 1 0), (1 0 0)": {"HSE06": 71, "DD-r²SCAN": 67, "r²SCAN": 64}}, "meV_per_%_of_strain_under_uniaxial_stress": {"[1 1 0], [1 0 -1], [0 1 -1]": {"HSE06": 41, "DD-r²SCAN": 40, "r²SCAN": 39}, "[1 -1 0], [0 1 1], [1 0 1]": {"HSE06": 29, "DD-r²SCAN": 26, "r²SCAN": 25}}}}], "levels": [{"transition": "(0/-1)", "above_the_valence_band_eV": {"HSE06": 0.57, "DD-r²SCAN": 0.45, "r²SCAN": 0.29}, "growth_of_its_distance_from_the_valence_band_meV_per_GPa": {"HSE06": 28, "DD-r²SCAN": 26, "r²SCAN": 26}, "growth_of_its_distance_from_the_conduction_band_meV_per_GPa": {"HSE06": 24, "DD-r²SCAN": 23, "r²SCAN": 20}}], "agreement_of_the_methods": "Each of the defect's volumes and slopes has 3 methods. Of the 11 that aren't close to zero, they agree on every sign, and their range is a median 9% of the largest size. They agree on the order of the charges' volumes.", "series_in_HSE06": {"hydrostatic_pressure": {"volume_change_%": [-1.5, 0.0, 1.5], "pressure_GPa": [1.12, 0.0, -1.04], "band_gap_eV": [0.796, 0.74, 0.686], "charge_0": {"change_in_formation_energy_meV": [-115, 0, 109], "mean_distance_from_In_to_its_1_nearest_N_Å": [2.347, 2.363, 2.38], "mean_distance_from_N_to_its_3_nearest_Ge_Å": [2.044, 2.053, 2.062]}, "charge_-1": {"change_in_formation_energy_meV": [-86, 0, 78], "mean_distance_from_In_to_its_1_nearest_N_Å": [2.31, 2.324, 2.341], "mean_distance_from_N_to_its_3_nearest_Ge_Å": [2.053, 2.062, 2.072]}, "(0/-1)_above_the_valence_band_eV": [0.596, 0.567, 0.537]}, "biaxial_strain_on_(0 0 1)_unless_another_is_named": {"strain_%": [-2.0, -1.0, 0.0, 1.0, 2.0], "stress_GPa": [-3.05, -1.47, 0.0, 1.36, 2.62], "volume_change_per_unit_strain": 1.3, "band_gap_eV": [0.714, 0.735, 0.74, 0.598, 0.45], "rise_of_the_valence_top_beyond_its_mean_slope_meV": [102, 49, 0, 90, 178], "what_spin–orbit_coupling_would_add_to_that_rise_meV": [1, 1, 0, -35, -53], "charge_0": {"change_in_formation_energy_meV": [-220, -104, 0, 91, 171], "mean_distance_from_In_to_its_1_nearest_N_Å": [2.337, 2.35, 2.363, 2.377, 2.392], "mean_distance_from_N_to_its_3_nearest_Ge_Å": [2.037, 2.045, 2.053, 2.061, 2.07]}, "charge_-1": {"change_in_formation_energy_meV": [-286, -130, 0, -28, -72], "mean_distance_from_In_to_its_1_nearest_N_Å": [2.3, 2.312, 2.324, 2.339, 2.354], "mean_distance_from_N_to_its_3_nearest_Ge_Å": [2.045, 2.054, 2.062, 2.07, 2.078]}, "(0/-1)_above_the_valence_band_eV": [0.501, 0.541, 0.567, 0.447, 0.325]}, "uniaxial_stress_along_[1 1 0]_unless_another_is_named": {"strain_%": [-1.0, 0.0, 1.0], "stress_GPa": [-1.42, 0.0, 1.35], "volume_change_per_unit_strain": 0.64, "band_gap_eV": [0.639, 0.74, 0.615], "rise_of_the_valence_top_beyond_its_mean_slope_meV": [68, 0, 43], "what_spin–orbit_coupling_would_add_to_that_rise_meV": [-26, 0, -11], "charge_0": {"direction": ["[1 -1 0]", null, "[1 1 0]"], "change_in_formation_energy_meV": [-55, 0, 40], "mean_distance_from_In_to_its_1_nearest_N_Å": [2.359, 2.363, 2.377], "mean_distance_from_N_to_its_3_nearest_Ge_Å": [2.048, 2.053, 2.055]}, "charge_-1": {"direction": ["[1 1 0]", null, "[1 -1 0]"], "change_in_formation_energy_meV": [-115, 0, -24], "mean_distance_from_In_to_its_1_nearest_N_Å": [2.315, 2.324, 2.327], "mean_distance_from_N_to_its_3_nearest_Ge_Å": [2.06, 2.062, 2.069]}, "(0/-1)_above_the_valence_band_eV": [0.508, 0.567, 0.504]}}, "run_times": ["HSE06 relaxation and search for lower states of the perfect supercell, in the DFT code (256 atoms): 115 s on one H200.", "HSE06 relaxation and search for lower states, in the DFT code, 2 runs (256 atoms): 132 to 161 s each on one H100.", "HSE06 relaxations and searches for lower states under strain of the perfect supercell, in the DFT code (256 atoms): 223 s on one H100.", "HSE06 relaxations and searches for lower states under strain of the perfect supercell, in the DFT code, 3 runs (256 atoms): 217 to 415 s each on one H200.", "HSE06 relaxations and searches for lower states under strain, in the DFT code, 2 runs (256 atoms): 972 to 1,022 s each on one H100.", "DD-r²SCAN relaxation and search for lower states of the perfect supercell, in the DFT code (256 atoms): 132 s on one H200.", "DD-r²SCAN relaxation and search for lower states, in the DFT code, 2 runs (256 atoms): 153 to 188 s each on one H100.", "r²SCAN relaxation and search for lower states of the perfect supercell, in the DFT code (256 atoms): 295 s on 32 vCPUs (AMD EPYC).", "r²SCAN relaxation and search for lower states, in the DFT code, 2 runs (256 atoms): 744 to 1,472 s each on 32 vCPUs (AMD EPYC 9755)."]}